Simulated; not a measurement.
{"formula": "Gd5Mg3", "space_group": "P4/mmm", "property": "orbital make-up of the electronic states", "method": {"name": "r²SCAN, with Löwdin's projections of the states", "program": "our DFT code", "known_error": "In our tests on 61 crystals, our DFT code and VASP agreed within 0.05 eV on a centre and 1 point on a share nine times in ten, but another choice of orbitals often changes a share by 10 to 60% of itself, and typically moves a centre by 0.1 eV, or by 0.3 for an early metal's d and 0.7 for a metal's p."}, "notes": ["Our DFT code projects the states on free atoms' orbitals, made orthogonal by Löwdin's method, and our own script averages over energy, so counts and shares are approximate.", "A shell's centre is the mean energy of the middle 80% of its filled states, over all its element's atoms, and its marks are the means around their 10% and 90% points. Its count includes its share of the bonds, so a formally empty shell has one too.", "r²SCAN puts Gd's filled 4f states about 3 eV too high, and its empty ones too low.", "Energies are from the Fermi level, and states are counted down to −12 eV, or −17 for Gd 5d. A shell may have gaps between its marks, so its centre is a mean and needn't be a level. Weight in a distant band can pull a mark far out, and the centre too.", "Densities of states are of both spins, and are converged to about 5%, except beside narrow peaks and in dips. Those at the Fermi level are averaged over about 0.1 eV, so beside a steep edge they take in its tail.", "The rest of the states lies in shells that aren't named, such as most elements' outer s, or in no orbital, as between the atoms. Most metals' empty p shells aren't projected on, so their neighbours' counts and shares take in part of that weight.", "The d shell of Gd is wide enough to take in part of the neighbours' states, so its weight in the filled states and at the Fermi level can be too high.", "These states are calculated without spin–orbit coupling, which would split Gd 4f.", "The remaining notes are on the crystal's structure and ground state.", "r²SCAN can choose the wrong magnetic order in a metal."], "caution": "The crystal's structure or ground state is in some doubt; see the notes after the results.", "structure": {"cell": {"a": 3.847, "c": 16.167}, "sites": [["Gd", "1a", 0, 0, 0], ["Gd", "2g", 0, 0, 0.238], ["Gd", "2h", 0.5, 0.5, 0.381], ["Mg", "1b", 0, 0, 0.5], ["Mg", "2h", 0.5, 0.5, 0.1185]], "relaxed_in": "r²SCAN", "starting_structure": "a guess, made by putting other elements into another crystal's structure, and relaxing or resizing it with learned potentials"}, "values": {"filled_shells": {"Gd 5d": {"electrons_per_atom": 2.4, "centre_eV": -1.2, "lower_mark_eV": -2.7, "upper_mark_eV": -0.2}, "Gd 4f": {"electrons_per_atom": 7.0, "centre_eV": -5.76, "lower_mark_eV": -5.8, "upper_mark_eV": -5.6}}, "states_at_the_fermi_level_per_eV_per_atom": 0.7, "mean_states_per_eV_per_atom_in_ranges_from_the_fermi_level": {"−1.5 to 0 eV": 0.9, "−0.3 to 0 eV": 0.93, "0 to 0.3 eV": 0.67, "0 to 1.5 eV": 2.61}, "shares_at_the_fermi_level_percent": {"Gd 5d": 70, "Gd 4f": 3, "the rest": 27}, "states_at_the_fermi_level_per_eV_per_atom_of_its_element": {"Gd 5d": 0.78, "Gd 4f": 0.033}}, "ground_state": {"method": "r²SCAN", "program": "our DFT code", "energy_above_hull_meV_per_atom": 5, "magnetic_order": "ferromagnetic", "kind_of_order_is_decided_in_this_method": false}, "notes_on_the_results": {"notes": ["Within 1.5 eV of the Fermi level the density of states, per eV and atom and averaged over about 0.1 eV, is highest (12.66) at +1.45 eV. Within 1.5 eV of the Fermi level it is lowest (0.64) at +0.10 eV.", "The remaining notes are on the crystal's structure and ground state.", "The magnetic order is undecided, since the lowest states are too close to rank with confidence."]}, "run_times": {"this_property": ["Our DFT code, r²SCAN single point with density of states (8 atoms, 243 k-points, 1,156-point k-mesh for the density of states, spin-polarised): 23 s on 16 vCPUs (AMD EPYC)."]}}